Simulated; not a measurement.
{"material": "amorphous Si₆₀Y₄₀ oxynitride with 14% N", "family": "silicate, aluminate and oxynitride glasses", "design": {"Al": 0, "Mg": 0, "Sr": 0, "La": 0, "Y": 40, "Sc": 0, "Ta": 0, "Ti": 0, "nitrogen": 14}, "nominal_atomic_percent": {"Si": 22.37, "Y": 14.91, "O": 53.94, "N": 8.78}, "method": "One small cell of this glass, which a learned potential quenched from the melt. r²SCAN in the DFT code relaxed the atoms without spin, in a cell whose volume the potential had set, and HSE06 was run on the result. A gap lies between a cell's highest filled and lowest empty levels at Γ, so tail and defect states count. The formation energy is from the elements' crystals and O₂ and N₂ molecules, with no correction. The quench is many orders of magnitude faster than any real melt's, and the glass has no hydrogen or pores, so a deposited film may be denser or lighter. This composition may crystallise, unmix or lose nitrogen when it is really melted.", "check_against_measurements": "None of these values has been checked against measurements.", "atoms_in_the_cell": {"N": 7, "O": 42, "Si": 18, "Y": 11}, "shows_crystalline_order": false, "formation_energy_ev_per_atom": -2.958, "r2scan_gap_ev": 3.804, "hse06_gap_ev": 4.734, "relaxation": {"converged": true, "steps": 16, "energy_change_ev": -0.276, "largest_force_left_ev_per_angstrom": 0.015}, "structure_from_the_learned_potential": {"cubic_cell_side_angstrom": 10.154, "positions_angstrom": {"N": [[4.29, 6.238, 4.044], [1.523, 8.361, 4.232], [4.731, 4.982, 1.588], [4.736, 7.249, 6.716], [3.404, 7.462, 1.804], [3.766, 5.036, 6.447], [3.919, 6.093, 9.317]], "O": [[10.076, 1.689, 8.173], [5.587, 1.938, 8.225], [4.434, 2.613, 5.274], [1.466, 6.131, 0.215], [9.35, 0.61, 2.647], [0.152, 8.502, 1.748], [2.144, 3.615, 1.874], [3.903, 3.365, 0.03], [10.148, 2.831, 0.335], [5.293, 9.595, 7.723], [6.104, 7.257, 2.214], [2.128, 6.924, 7.682], [7.724, 9.145, 1.411], [6.547, 5.702, 5.614], [4.452, 9.542, 5.27], [8.952, 2.166, 4.811], [0.415, 5.905, 6.07], [6.171, 0.908, 3.987], [6.177, 4.298, 9.339], [7.87, 3.41, 7.509], [2.153, 9.665, 6.715], [0.492, 6.232, 3.039], [2.496, 0.906, 9.168], [8.747, 4.666, 4.991], [8.934, 8.055, 3.991], [6.683, 3.419, 3.813], [1.92, 0.782, 4.437], [9.555, 0.192, 10.128], [2.512, 2.751, 7.118], [9.22, 3.575, 2.666], [9.732, 7.417, 7.949], [2.115, 0.457, 1.669], [4.43, 10.088, 0.716], [0.542, 4.706, 8.292], [8.333, 6.476, 0.995], [9.947, 9.827, 5.946], [1.955, 3.75, 4.76], [6.499, 7.966, 9.764], [7.673, 1.951, 9.648], [4.433, 2.467, 2.68], [6.978, 8.671, 5.848], [2.363, 8.627, 9.816]], "Si": [[5.005, 5.993, 5.537], [2.862, 10.117, 0.302], [8.316, 3.486, 4.004], [3.148, 3.559, 5.85], [7.173, 7.565, 1.003], [1.301, 9.687, 5.306], [9.259, 9.689, 1.476], [9.313, 1.783, 9.603], [4.659, 6.498, 2.423], [3.742, 3.592, 1.727], [3.66, 6.351, 7.643], [6.768, 2.965, 8.559], [2.762, 7.078, 0.286], [5.419, 8.738, 6.331], [4.816, 4.826, 10.034], [0.216, 7.826, 3.252], [0.647, 6.223, 7.663], [5.48, 2.337, 3.953]], "Y": [[1.869, 3.086, 9.253], [8.363, 6.756, 5.732], [0.887, 2.102, 2.964], [8.121, 0.019, 4.556], [6.158, 10.073, 9.631], [3.466, 9.447, 3.194], [9.96, 5.156, 1.223], [2.063, 6.029, 4.526], [3.859, 0.923, 7.003], [9.772, 3.421, 6.553], [0.612, 9.437, 8.185]]}}, "structure_relaxed_by_dft": {"cubic_cell_side_angstrom": 10.154, "positions_angstrom": {"N": [[4.083, 6.41, 4.047], [1.494, 8.395, 4.268], [4.68, 5.052, 1.592], [4.826, 7.179, 6.699], [3.51, 7.604, 1.712], [3.849, 4.981, 6.389], [3.902, 6.101, 9.284]], "O": [[10.027, 1.752, 8.17], [5.591, 1.993, 8.164], [4.424, 2.566, 5.218], [1.519, 6.159, 0.287], [9.367, 0.569, 2.646], [0.187, 8.469, 1.704], [2.122, 3.595, 1.822], [3.919, 3.401, 0.027], [0.03, 2.82, 0.345], [5.402, 9.56, 7.738], [6.131, 7.235, 2.368], [2.164, 6.766, 7.376], [7.746, 9.085, 1.391], [6.451, 5.611, 5.238], [4.471, 9.514, 5.352], [8.89, 2.128, 4.832], [0.058, 5.989, 6.282], [6.104, 0.839, 3.908], [6.18, 4.352, 9.358], [7.833, 3.534, 7.522], [2.161, 9.682, 6.717], [0.53, 6.239, 3.129], [2.418, 0.902, 9.195], [8.761, 4.624, 4.882], [8.936, 8.109, 3.885], [6.701, 3.335, 3.706], [1.887, 0.808, 4.459], [9.506, 0.221, 10.14], [2.606, 2.716, 7.134], [9.263, 3.498, 2.643], [10.011, 7.548, 8.381], [2.187, 0.377, 1.691], [4.485, 0.038, 0.574], [0.596, 4.726, 8.35], [8.308, 6.392, 1.107], [9.92, 9.83, 5.967], [1.91, 3.808, 4.854], [6.408, 7.831, 9.889], [7.669, 2.002, 9.64], [4.397, 2.502, 2.654], [6.994, 8.613, 5.809], [2.411, 8.637, 9.747]], "Si": [[4.95, 5.997, 5.431], [2.909, 10.108, 0.288], [8.316, 3.408, 3.946], [3.171, 3.52, 5.843], [7.155, 7.49, 1.106], [1.269, 9.728, 5.339], [9.268, 9.649, 1.469], [9.299, 1.816, 9.616], [4.622, 6.557, 2.454], [3.726, 3.629, 1.704], [3.725, 6.275, 7.596], [6.75, 3.017, 8.563], [2.8, 7.12, 0.269], [5.464, 8.694, 6.36], [4.812, 4.866, 10.037], [0.252, 7.841, 3.227], [0.626, 6.277, 7.799], [5.469, 2.295, 3.885]], "Y": [[1.881, 3.103, 9.245], [8.216, 6.686, 5.431], [0.91, 2.057, 2.913], [8.112, 0.01, 4.537], [6.257, 9.966, 9.663], [3.45, 9.345, 3.278], [10.012, 5.161, 1.281], [1.944, 6.118, 4.847], [3.937, 0.893, 7.016], [9.704, 3.533, 6.555], [0.662, 9.566, 8.233]]}}, "run_times": ["a learned potential's quench at 7 K/ps in LAMMPS, 4 melts to a run, 4 runs (397 to 402 atoms): 3,592 to 3,657 s each on 4 vCPUs (AMD EPYC).", "a learned potential's quench of 6 small cells in LAMMPS (78 atoms): 221 s on 4 vCPUs (AMD EPYC).", "r²SCAN relaxation, 6 runs (78 to 83 atoms): 23 to 76 s each on 16 vCPUs (Intel Xeon).", "r²SCAN single point, 6 runs (78 to 83 atoms): 7 to 12 s each on 16 vCPUs (Intel Xeon).", "HSE06 single point, 6 runs (78 to 83 atoms): 23 to 34 s each on 16 vCPUs (Intel Xeon)."]}